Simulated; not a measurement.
{"reaction": "Mo(CH2CHCH2)Cp(CO) + CH4 → MoH(CH2CHCH2)(CH3)Cp(CO)", "what": "Oxidative addition in the gas: the metal inserts into the C–H bond of CH4.", "abbreviations": {"Cp": "cyclopentadienyl, C5H5", "CH2CHCH2": "allyl"}, "about": "One reaction of two uncharged molecules in the gas. The first is a precursor for atomic layer or chemical vapour deposition, a fragment of one or the product of its earlier exchanges, and the other a co-reactant, etchant, by-product or radical that it may meet. Such reactions run where doses overlap, and are only analogues of those on a surface. The reaction was listed by rule, so the same pair may react faster in another way, and its molecules may never have been made. Each is taken as a monomer, though some, such as BH3 and many of Al's, dimerise. Formulas show which atoms are joined, and no multiple bonds.", "method": {"program": "PySCF 2.15.1, in Gaussian basis sets with density fitting. Elements beyond Kr have scalar-relativistic core potentials, and lighter ones no relativity.", "search": "The learned potential OrbMol-v2 searched each molecule's shapes, conformers and spins. It sought the path from random guesses with the bonds half made, and by drawing the free molecules together, and followed each saddle down on both sides. Isomers of one complex are taken to interconvert freely.", "structures": "The lowest few forms of each molecule and the lowest path's saddles were relaxed in ωB97X-D3(BJ), in def2-TZVP with def2-SVP on C and H. So were that path's intermediates, and the reactants' complex and the deepest one where the potential binds them by over 34 kJ/mol, in one whole spin. That functional also gave the harmonic vibrations (by finite differences), the dipoles, the Mayer bond orders and the Hirshfeld charges, whose free atoms are spherical, spin-restricted Hartree–Fock ones.", "energies": "Single points on those structures in def2-TZVPD, with no counterpoise correction. ωB97M-V is the main method, and each molecule has the spin that is lowest in it. Open shells are unrestricted, and so is a singlet saddle, pair's complex or molecule with a partly filled d shell, where ωB97X-D3(BJ) finds that lower. Those states were tested for stability only in that functional, from which the others start. The d⁰ molecules of Cr, Ru and Os were tested too, unless a doubt says otherwise, but are taken as open shells only where all four functionals prefer that by 8 kJ/mol or more, since exact exchange favours it. Other singlet molecules are restricted and untested. r²SCAN has no exact exchange, and usually puts barriers too low. Spin–orbit coupling is left out, but for the levels of free O, OH and halogen atoms, which are from separate first-order PBE0 runs in our DFT code.", "thermal_terms": "Ideal gases at 1 bar, of rigid rotors with unscaled harmonic vibrations, each in one conformer. The entropy of modes under about 100 cm⁻¹ is damped by Grimme's formula. All the methods share these terms.", "rates": "Transition-state theory from the free reactants over each saddle, with Eckart's tunnelling. That is in series with their meeting, as hard spheres 5 Å across, and with the products' parting, by detailed balance with such a meeting (or for a single product, with its falling apart at kT/h). They're forward rates, in the limit of high pressure, with any complex in a steady state. An error of 10 kJ/mol changes one eightfold at 300 °C. The shared entropies' error can be tenfold too, and isn't in the spread."}, "known_errors": ["Against measurements on small molecules, ωB97M-V missed three of our five marks. Its reaction enthalpies are off by 7 kJ/mol on average (8%) in 27 cases with no transition metal, which passed, and by 20 (24%) in 14 with one, which missed. Its 16 rates of abstraction are off threefold on average, which passed. Its 12 other rates are off twentyfold, and their changes between like cases by 106%, which missed. The worst are its only two of transition metals: Ti(NMe2)4 with NH3 is ten million times too slow, for no known reason, and Fe(CO)4 with H2, which changes spin, 20,000 times too fast. Its 20 activation energies are off by 7 kJ/mol (42%), which missed. In that order CCSD(T), which lacks that Ti case, is off by 6%, 16%, elevenfold, eightfold and 21%. Four more cases have no calculated rate. Nearly all the rates are of silanes and germanes, and none is of Mo, W, Ru, Rh or Ir, nor of an exchange between centres, a silylation, an addition to an oxo or a transfer of O.", "In 47 random cases with a rate, most of them small, a separate search from other random starts gave one over ten times higher in 1 (2%), by 300,000 times, and over ten times lower in 2.", "DFT refines only the potential's lowest saddle for a stage, unless that fails. "], "molecules": {"Mo(CH2CHCH2)Cp(CO)": {"spin": "singlet", "other_spins_over_it_kJ_mol": {"triplet": {"ωB97M-V": 10.3, "PW6B95-D3(BJ)": 19.9, "PBE0-D3(BJ)": 11.0, "r²SCAN-D4": 9.8}}, "charges_e": ["Mo +0.43"], "dipole_D": 2.47, "symmetry_number": 1}, "CH4": {"spin": "singlet", "reacting_bonds": ["C–H 1.10 Å, order 1.00"], "dipole_D": 0.0, "symmetry_number": 12}, "MoH(CH2CHCH2)(CH3)Cp(CO)": {"spin": "singlet", "reacting_bonds": ["Mo–C 2.25 Å, order 0.96", "Mo–H 1.67 Å, order 0.74"], "charges_e": ["Mo +0.42"], "dipole_D": 2.81, "symmetry_number": 1}}, "the_parted_bond_in_the_product": "C–H 3.56 Å, order 0.00", "reaction_enthalpy_at_298_K_kJ_mol": {"ωB97M-V": 0.5, "PW6B95-D3(BJ)": 3.5, "PBE0-D3(BJ)": -6.1, "r²SCAN-D4": -9.9, "range": "13.4 kJ/mol, of values near zero", "signs": "differ"}, "of_which_zero_point_kJ_mol": 7.2, "reaction_entropy_at_298_K_J_mol_K": -157.3, "ωB97M-V_reaction_free_energy_at_1_bar_kJ_mol": {"100 °C": 59.2, "200 °C": 74.8, "300 °C": 90.2, "400 °C": 105.4}, "paths": [{"whole_spin": "singlet", "tries": 184, "path": "The lowest found. A lower one may exist.", "stages": [{"saddle_between": "the reactants' complex and the product, by descents on the potential, whose saddle is like this one", "imaginary_mode_cm-1": "928i", "enthalpy_over_the_free_reactants_at_298_K_kJ_mol": {"ωB97M-V": 41.8, "PW6B95-D3(BJ)": 42.1, "PBE0-D3(BJ)": 26.9, "r²SCAN-D4": 25.0, "range": "17.1 kJ/mol, 50% of their mean size", "signs": "agree"}, "of_which_zero_point_kJ_mol": 0.5, "entropy_at_298_K_J_mol_K": -151.0, "parting": ["C–H 1.55 Å, order 0.29"], "forming": ["Mo–C 2.29 Å, order 0.77", "Mo–H 1.69 Å, order 0.52"], "other_bonds_between_the_two": ["C–H 1.79 Å, order 0.14"], "charge_on_the_first_reactants_atoms_e": 0.08, "structure_Å": "Mo 0.00 0.00 0.00; C -1.69 -0.91 -1.19; H -1.92 -0.47 -2.17; H -2.57 -1.06 -0.56; C -0.60 -1.81 -1.11; H 0.04 -1.97 -1.99; C -0.17 -2.29 0.15; H 0.76 -2.86 0.20; H -0.92 -2.56 0.91; C 1.91 -0.04 -1.38; H 2.22 -0.94 -1.91; C 2.28 0.32 -0.06; H 2.94 -0.24 0.60; C 1.66 1.58 0.24; H 1.77 2.15 1.16; C 0.92 1.98 -0.91; H 0.32 2.89 -0.99; C 1.06 0.99 -1.90; H 0.60 1.00 -2.89; C 0.11 -0.42 1.88; O 0.18 -0.67 3.01; C -1.68 1.49 0.45; H -1.26 2.27 1.10; H -2.67 1.22 0.87; H -1.37 0.06 0.98; H -1.90 1.90 -0.55"}], "lowest_complexes_found": [{"what": "the reactants' complex", "enthalpy_over_the_free_reactants_at_298_K_kJ_mol": {"ωB97M-V": -25.8, "PW6B95-D3(BJ)": -25.2, "PBE0-D3(BJ)": -27.6, "r²SCAN-D4": -28.2, "range": "3.0 kJ/mol, 11% of their mean size", "signs": "agree"}, "entropy_at_298_K_J_mol_K": -126.7, "parting": ["C–H 1.12 Å, order 0.88"], "forming": ["Mo–C 2.78 Å, order 0.21", "Mo–H 2.03 Å, order 0.12"], "charge_on_the_first_reactants_atoms_e": -0.07}]}], "rates": {"°C": [100, 200, 300, 400], "log10_rate_constant_cm3_per_molecule_and_s": {"ωB97M-V": [-19.9, -18.5, -17.6, -16.9], "PW6B95-D3(BJ)": [-19.9, -18.6, -17.6, -16.9], "PBE0-D3(BJ)": [-17.8, -16.9, -16.2, -15.7], "r²SCAN-D4": [-17.5, -16.7, -16.1, -15.6], "range": [2.4, 1.9, 1.5, 1.3]}, "ωB97M-V_log10_chance_per_collision": [-10.6, -9.3, -8.4, -7.8], "ωB97M-V_limited_at_300_°C_by": "a saddle", "ωB97M-V_tunnelling_factor_at_the_highest_saddle": [1.8, 1.4, 1.3, 1.2]}, "doubts": ["A single product has to lose its energy in collisions, so at a reactor's low pressure the rate can be far lower, or the product may fall apart in another way.", "Some of these results are doubtful; see the notes after them."], "notes_on_the_results": {"doubts": ["The product's values are for its lowest isomer, whose new ligands are 130° apart. The path may end in a higher isomer that has them side by side, and no way between the two was sought."]}, "run_times": ["search over shapes, conformers and spins, with the learned potential OrbMol-v2, 2 runs (5 to 21 atoms): 9 to 292 s each on 4 vCPUs (AMD EPYC, Intel Xeon).", "ωB97X-D3(BJ) relaxations and vibrations, and single points in four functionals, in PySCF, 2 runs (21 to 26 atoms): 5,896 to 8,048 s each on 8 vCPUs (AMD EPYC).", "ωB97X-D3(BJ) relaxations and vibrations, and single points in four functionals, in PySCF (5 atoms): 15 s on 4 vCPUs (AMD EPYC).", "search over shapes, conformers and spins, with the learned potential OrbMol-v2 (26 atoms): 262 s on 16 vCPUs (AMD EPYC).", "search for a reaction's path, with the learned potential OrbMol-v2, 2 runs (26 atoms): 1,512 to 1,573 s each on 16 vCPUs (AMD EPYC).", "ωB97X-D3(BJ) saddle search and vibrations, and single points in four functionals, in PySCF (26 atoms): 3,164 s on 8 vCPUs (Intel Xeon).", "ωB97X-D3(BJ) relaxation of a complex, its vibrations, and single points in four functionals, in PySCF (26 atoms): 4,823 s on 8 vCPUs (Intel Xeon).", "search for forms with the ligands in other places, with the learned potential OrbMol-v2 (26 atoms): 39 s on 4 vCPUs (AMD EPYC)."]}